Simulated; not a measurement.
{"series": "On bare bixbyite Sc₂O₃(111), MCl₄ converts the oxide: one Sc atom leaves with Cl ligands, and the rest of the reagent stays", "what_changes": "the central atom M", "about": "These values are gathered from the members' own records, and the series may have further members that aren't given here. A pair of members is compared in the methods that have both. The methods disagree on it if two put it in opposite orders, each by more than any stated margin, and it's otherwise too close to tell if one is within that margin. Signs are counted likewise. A percentage is null where the mean size is within the margin. Agreement between methods doesn't show that they're right.", "quantities": [{"quantity": "the energy of the conversion, in eV", "methods_and_checks": ["A model of a step in thermal atomic layer etching. Materials and reagents are varied systematically, so this pair needn't be a known or workable etch. Each value is the energy of its equation's right side less the left, so a large positive one is a very unfavourable step. What isn't in square brackets is a gas. Each gas is the one written molecule, though some would condense or form dimers, as those of Al and Ga do strongly. A conversion counts from the free reagent and the bare surface, so it includes the binding of all that stays. The merely adsorbed reagent may lie far lower, so a negative value doesn't show that the oxide is etched. Plane-wave PAW DFT, with no zero-point terms. Learned potentials proposed the structures, r²SCAN+rVV10 converged them, and any other method is a single point on those. RPBE has no dispersion term, so can put a state that dispersion binds, as it does a large adsorbed molecule, far too high. This sort of step hasn't been checked against measurements on surfaces. With two or more ligands on the atom, one search alone can miss a far lower form. "], "members": [{"member": "Si", "note": "[surface] + SiCl₄ → [converted surface, 1 Cl] + ScCl₃.", "r²SCAN+rVV10": -1.1, "HSE06-D3(BJ)": -1.03, "rev-vdW-DF2": -0.92, "RPBE": -0.86, "ωB97M-V": -1.22}, {"member": "Ti", "note": "[surface] + TiCl₄ → [converted surface, 1 Cl] + ScCl₃.", "r²SCAN+rVV10": -0.91, "HSE06-D3(BJ)": -1.02, "rev-vdW-DF2": -0.7, "RPBE": -0.62, "ωB97M-V": -1.12}], "agreement": {"margin": 0.03, "all methods but RPBE": {"on_each_member's_sign": {"agree": 2, "disagree": 0}, "on_each_pair's_order": {"agree": 0, "disagree": 0, "too_close_to_tell": 1}}, "all methods": {"on_each_member's_sign": {"agree": 2, "disagree": 0}, "on_each_pair's_order": {"agree": 0, "disagree": 0, "too_close_to_tell": 1}}, "HSE06-D3(BJ) against r²SCAN+rVV10": {"on_each_member's_sign": {"agree": 2, "disagree": 0}, "on_each_pair's_order": {"agree": 0, "disagree": 0, "too_close_to_tell": 1}, "mean_difference": -0.02, "mean_absolute_difference_as_percent_of_the_mean_size": 9.0, "mean_absolute_difference_in_changes_between_members_as_percent_of_their_mean_size": 94.7}, "rev-vdW-DF2 against r²SCAN+rVV10": {"on_each_member's_sign": {"agree": 2, "disagree": 0}, "on_each_pair's_order": {"agree": 1, "disagree": 0}, "mean_difference": 0.195, "mean_absolute_difference_as_percent_of_the_mean_size": 19.4, "mean_absolute_difference_in_changes_between_members_as_percent_of_their_mean_size": 15.8}, "ωB97M-V against r²SCAN+rVV10": {"on_each_member's_sign": {"agree": 2, "disagree": 0}, "on_each_pair's_order": {"agree": 1, "disagree": 0}, "mean_difference": -0.165, "mean_absolute_difference_as_percent_of_the_mean_size": 16.4, "mean_absolute_difference_in_changes_between_members_as_percent_of_their_mean_size": 47.4}, "RPBE against r²SCAN+rVV10": {"on_each_member's_sign": {"agree": 2, "disagree": 0}, "on_each_pair's_order": {"agree": 1, "disagree": 0}, "mean_difference": 0.265, "mean_absolute_difference_as_percent_of_the_mean_size": 26.4, "mean_absolute_difference_in_changes_between_members_as_percent_of_their_mean_size": 26.3}}}]}